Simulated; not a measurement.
{"property": "wetting of a surface by a metal: the energies of its first pseudomorphic layers", "metal": "Ta", "substrate": "bare TiN(100)", "series": ["Whole layers on bare TiN(100), by the metal", "Whole layers of Ta, by the substrate"], "slab": "The slab was cut from the bulk crystal, with 8 atomic layers. The lowest 2 are held at the bulk's places. Its cell has 16 atoms. ", "method": "Plane-wave PAW DFT, with a dipole correction, a 16×16 k-mesh shifted off Γ and 0.15 eV of Gaussian smearing, from which the energies are extrapolated to none. r²SCAN+rVV10 (cutoff 510 eV) chose the structures. PBEsol (510 eV), rev-vdW-DF2 (510 eV) and RPBE (510 eV) relaxed those again wherever they give a value, with no wider search. All are on r²SCAN+rVV10's lattice. In the DFT code each final energy had a search for lower electronic states with collinear spins, which doesn't try every magnetic order. There is no spin–orbit, zero-point or thermal term, and no vibrations were calculated. The free atom is in each method's lowest state, which needn't be the real atom's.", "search": "Each layer has one atom in the face's smallest cell. It was relaxed from several symmetric places on each of the lowest stacks so far. Each method then relaxed the best again from a shifted start with no symmetry, while the other places may be saddles. The face's smallest cell allows nothing with a longer period, such as a slightly denser or looser layer, a dislocation, a ripple, or an alloy or antiferromagnetic order within a layer, any of which could lie lower. The clean face is unreconstructed too, which favours wetting where the real one reconstructs.", "definitions": "A layer's energy is the best stack's with it less the best without it, for each atom, over the unstrained bulk metal. If the first is negative, a whole layer is lower than large islands on this bare surface, so the metal wets it in equilibrium. If it's positive, this pseudomorphic layer alone doesn't wet.", "known_errors": "This method missed our own mark against measurements. In r²SCAN+rVV10 the first layer's sign gave the observed growth in 29 of 35 pairs, and wrongly said 'wets' in 1 and 'does not wet' in 5, while guessing that metals alone are wetted gets 29. Most of the latter misses are cobalt's. Real growth needn't be in equilibrium, and no nitride or carbide was among those pairs. On twelve of their own faces, metals' layers, which should be zero, were within 0.04 eV of it (about 1% of their cohesive energies). The smallest cell can hold a layer that isn't stable. ", "layers'_energies_over_the_bulk_metal_eV": {"layer 1": {"r²SCAN+rVV10": 0.95, "PBEsol": 0.93, "rev-vdW-DF2": 0.88, "RPBE": 1.01}, "layer 2": {"r²SCAN+rVV10": 0.13, "PBEsol": 0.11, "rev-vdW-DF2": 0.09, "RPBE": 0.06}, "layer 3": {"r²SCAN+rVV10": 0.18, "PBEsol": 0.2, "rev-vdW-DF2": 0.18, "RPBE": 0.14}}, "agreement_on_the_sign": {"layer 1": "all 4 methods agree", "layer 2": "all 4 methods agree", "layer 3": "all 4 methods agree"}, "first_layer's_change_of_the_surface_energy_J_per_m2": {"r²SCAN+rVV10": 1.71, "PBEsol": 1.66, "rev-vdW-DF2": 1.59, "RPBE": 1.82}, "first_layer's_binding_against_free_atoms_eV": {"r²SCAN+rVV10": 7.36, "PBEsol": 8.0, "rev-vdW-DF2": 7.37, "RPBE": 6.46}, "free_atom's_unpaired_electrons": {"r²SCAN+rVV10": 3.0, "PBEsol": 3.0, "rev-vdW-DF2": 3.0, "RPBE": 3.0}, "bulk_metal_cohesive_energy_eV": {"r²SCAN+rVV10": 8.3, "PBEsol": 8.93, "rev-vdW-DF2": 8.26, "RPBE": 7.48}, "in_r²SCAN+rVV10": {"surface_cell_ang": [[2.485, -1.657], [1.657, 2.485]], "bulk_metal": "bcc, with a = 3.294 Å", "principal_strains_of_the_layers_percent": {"against its own bcc (100)": [-9.3, -9.3], "against fcc (100) at the same volume per atom": [1.8, 1.8]}, "clean_slab": {"work_function_eV": 2.85}, "with 1 layer": {"neighbours_beneath_from_the_first_layer_up": ["1 N at 2.06 Å, and straight above N at a depth of 2.06 Å"], "top_layer's_other_places_over_this_one_eV": {"2 N at 2.32 Å and 2 Ti at 2.68 Å": 1.32}, "bader_charges_from_the_first_layer_up_e": [0.22], "Hirshfeld_moments_from_the_first_layer_up_muB": [0.0], "top_layer's_d_band_centre_within_-10_to_8_eV_of_the_Fermi_level_eV": 0.93, "work_function_eV": 4.84, "atoms_ang": ["Ti 0.000 0.000 2.000", "N 2.071 0.414 2.000", "N 0.000 0.000 4.112", "Ti 2.071 0.414 4.112", "Ti 0.000 0.000 6.216", "N 2.071 0.414 6.233", "N 0.000 0.000 8.321", "Ti 2.071 0.414 8.358", "Ti 0.000 0.000 10.447", "N 2.071 0.414 10.443", "N 0.000 0.000 12.567", "Ti 2.071 0.414 12.524", "Ti 0.000 0.000 14.685", "N 2.071 0.414 14.659", "Ti 2.070 0.415 16.735", "N -0.001 0.001 16.776", "Ta 0.000 0.000 18.833"]}, "with 2 layers": {"neighbours_beneath_from_the_first_layer_up": ["1 N at 2.14 Å, and straight above N at a depth of 2.14 Å", "2 Ta at 2.78 Å and 2 Ta at 3.07 Å"], "bader_charges_from_the_first_layer_up_e": [0.36, -0.15], "Hirshfeld_moments_from_the_first_layer_up_muB": [0.0, 0.0], "top_layer's_d_band_centre_within_-10_to_8_eV_of_the_Fermi_level_eV": 0.95, "work_function_eV": 4.76, "atoms_ang": ["Ti 0.000 0.000 2.000", "N 2.071 0.414 2.000", "N 0.000 0.000 4.112", "Ti 2.071 0.414 4.112", "Ti 0.000 0.000 6.219", "N 2.072 0.414 6.233", "N 0.001 -0.001 8.316", "Ti 2.073 0.413 8.367", "Ti 0.002 -0.002 10.434", "N 2.073 0.413 10.454", "N 0.003 -0.002 12.566", "Ti 2.074 0.413 12.527", "Ti 0.004 -0.002 14.709", "N 2.074 0.412 14.660", "Ti 2.075 0.412 16.735", "N 0.010 -0.007 16.772", "Ta 0.031 -0.021 18.913", "Ta 2.342 0.235 20.918"]}, "with 3 layers": {"neighbours_beneath_from_the_first_layer_up": ["1 N at 2.09 Å, and straight above N at a depth of 2.09 Å", "2 Ta at 2.99 Å and 2 Ta at 3.07 Å, and straight above Ti at a depth of 4.34 Å", "2 Ta at 2.77 Å and 2 Ta at 3.03 Å"], "Hirshfeld_moments_from_the_first_layer_up_muB": [0.0, 0.0, 0.0], "top_layer's_d_band_centre_within_-10_to_8_eV_of_the_Fermi_level_eV": 0.86, "work_function_eV": 4.59, "atoms_ang": ["Ti 0.000 0.000 2.000", "N 2.071 0.414 2.000", "N 0.000 0.000 4.112", "Ti 2.071 0.414 4.112", "Ti 0.000 0.000 6.228", "N 2.071 0.414 6.232", "N 0.000 0.000 8.322", "Ti 2.071 0.414 8.367", "Ti 0.000 0.000 10.432", "N 2.072 0.414 10.463", "N 0.001 0.000 12.566", "Ti 2.071 0.414 12.548", "Ti 0.001 -0.001 14.708", "N 2.072 0.413 14.662", "Ti 2.074 0.412 16.725", "N 0.004 -0.002 16.800", "Ta 0.012 -0.008 18.894", "Ta 2.150 0.362 21.070", "Ta 4.436 0.633 23.046"]}}, "run_times": ["r²SCAN+rVV10 relaxation of a clean slab (16 atoms): 395 s on 16 vCPUs (Intel Xeon).", "r²SCAN+rVV10 relaxation of whole layers, with the search for lower states, in the DFT code, 6 runs (17 to 19 atoms): 150 to 767 s each on 16 vCPUs (AMD EPYC, Intel Xeon).", "r²SCAN+rVV10 relaxation of whole layers from a shifted start, with no symmetry, in the DFT code, 7 runs (17 to 19 atoms): 98 to 633 s each on 16 vCPUs (AMD EPYC, Intel Xeon).", "PBEsol relaxation of a clean slab (16 atoms): 13 s on 16 vCPUs (AMD EPYC).", "PBEsol relaxation of whole layers, with the search for lower states, in the DFT code, 3 runs (17 to 19 atoms): 252 to 443 s each on 16 vCPUs (AMD EPYC, Intel Xeon).", "PBEsol relaxation of whole layers from a shifted start, with no symmetry, in the DFT code, 3 runs (17 to 19 atoms): 111 to 409 s each on 16 vCPUs (Intel Xeon).", "rev-vdW-DF2 relaxation of a clean slab (16 atoms): 37 s on 16 vCPUs (Intel Xeon).", "rev-vdW-DF2 relaxation of whole layers, with the search for lower states, in the DFT code, 3 runs (17 to 19 atoms): 181 to 253 s each on 16 vCPUs (AMD EPYC, Intel Xeon).", "rev-vdW-DF2 relaxation of whole layers from a shifted start, with no symmetry, in the DFT code, 3 runs (17 to 19 atoms): 113 to 233 s each on 16 vCPUs (Intel Xeon).", "RPBE relaxation of a clean slab (16 atoms): 23 s on 16 vCPUs (AMD EPYC).", "RPBE relaxation of whole layers, with the search for lower states, in the DFT code, 3 runs (17 to 19 atoms): 116 to 364 s each on 16 vCPUs (AMD EPYC, Intel Xeon).", "RPBE relaxation of whole layers from a shifted start, with no symmetry, in the DFT code, 3 runs (17 to 19 atoms): 109 to 263 s each on 16 vCPUs (AMD EPYC, Intel Xeon).", "r²SCAN+rVV10 single point of a clean slab, with the search for lower states, in the DFT code (16 atoms): 161 s on 16 vCPUs (AMD EPYC).", "r²SCAN+rVV10 states of a free atom in the DFT code (1 atoms): 64 s on 8 vCPUs (AMD EPYC).", "r²SCAN+rVV10 relaxation of a bulk metal in the DFT code (1 atoms): 15 s on 8 vCPUs (AMD EPYC).", "PBEsol single point of a clean slab, with the search for lower states, in the DFT code (16 atoms): 175 s on 16 vCPUs (Intel Xeon).", "PBEsol states of a free atom in the DFT code (1 atoms): 22 s on 8 vCPUs (AMD EPYC).", "PBEsol relaxation of a bulk metal in the DFT code (1 atoms): 12 s on 8 vCPUs (AMD EPYC).", "rev-vdW-DF2 single point of a clean slab, with the search for lower states, in the DFT code (16 atoms): 163 s on 16 vCPUs (Intel Xeon).", "rev-vdW-DF2 states of a free atom in the DFT code (1 atoms): 44 s on 8 vCPUs (AMD EPYC).", "rev-vdW-DF2 relaxation of a bulk metal in the DFT code (1 atoms): 13 s on 8 vCPUs (AMD EPYC).", "RPBE single point of a clean slab, with the search for lower states, in the DFT code (16 atoms): 134 s on 16 vCPUs (AMD EPYC).", "RPBE states of a free atom in the DFT code (1 atoms): 22 s on 8 vCPUs (AMD EPYC).", "RPBE relaxation of a bulk metal in the DFT code (1 atoms): 14 s on 8 vCPUs (AMD EPYC)."]}